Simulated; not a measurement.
{"film": "amorphous In–Zn oxide (In:Zn = 1:3)", "defect": "an added H₂ molecule", "series": "H₂ molecules in amorphous In–Zn oxide (In:Zn = 1:3), from site to site", "method": "Plane-wave PAW DFT in our DFT code, at the one k-point (¼, ¼, ¼) and at the film's own fixed lattice. r²SCAN found the structures, with the middle of a smooth cutoff at 330 eV in the searches and then at 540 eV. HSE06, DD-PBE0 and HISS are single points at those structures, at 510 eV. DD-PBE0 has 1/ε∞ = 0.252 of exact exchange, by the film's calculated ε∞, and HISS is a double range-separated hybrid. An even number of electrons was relaxed without spin, and then tested for a lower magnetic state in r²SCAN, but in the hybrids only at saddles with a narrow gap. \"HSE06, relaxed\" is no single point, but has each structure converged again in HSE06. At each charge DFT relaxed starting structures about the site, and for a full shell that stayed there a learned potential proposed more. The lowest form at the site was taken, which needn't be the lowest in the cell. Where hops were searched, it then settled, step by step, into any lower minimum that it reaches with its electrons kept, either over less than 0.2 eV or, if that minimum is no hop away, by a way no higher than its lowest hop. Values are for the settled form unless they say otherwise. Only intact H₂ was searched, and a split pair may lie lower. Its turning is treated as a harmonic vibration, which is crude in a wide void. A hop moves an O or H by over 1.5 Å to another site, or changes what an H is bonded to. It keeps any trapped electrons at every minimum and saddle on its way, and in r²SCAN has a barrier back of at least 0.15 eV. Its barrier is r²SCAN's highest saddle over the start, with no zero-point energy or correction for images. Where it has several, those within 0.1 eV of that one were tested too, and some lower ones, as where its prefactor is large. Its rate adds the waiting time over any of them that lengthens the wait by a quarter or more in some method. An untested one may still be the slowest. A rate is along that one way, and counts no time in any minimum but the start. A hop's end may fall further. A single hop may be undone, so these aren't the activation energies of diffusion. Climbing-image nudged elastic bands (NEBs) ran towards the likeliest neighbouring minima. A saddle was sought at each hump, and any that converged was relaxed down both sides, until saddles, or NEBs with no hump, joined the two ends, or a few rounds had run. The lowest hops found are given, with each sort of end in turn. Rates are from harmonic transition-state theory with quantum modes and no thermal expansion, times Skodje and Truhlar's tunnelling factor for a parabolic barrier. A prefactor is one saddle's rate divided by exp(−barrier/kT), so it includes the zero-point energy, which the barrier leaves out. Every method's rate has r²SCAN's prefactor, in which any other mode within 15 cm⁻¹ of zero counts as 15. The modes are the whole cell's, at the lower cutoff. Structures and charges are r²SCAN's. In, Ga and Zn count as bonded to O within 2.65, 2.35 and 2.5 Å, and to H within 2.45, 2.2 and 2.25. A bond to O is broken or made if it passes that by 0.15 Å on both sides. Coordinates are in Å from the O, the vacant site, the H or the middle of two H.", "film's_making": "The film is modelled by 7 cubic, periodic and stoichiometric cells of 153 atoms, with no surface and no hydrogen of their own. A learned potential cooled each from a melt, at 30 K/ps from 1,900 to 700 K, at no pressure. Most compositions were cooled more slowly, but those like this one then tend to crystallise. 3 more of this film's cells were dropped for beginning to crystallise. r²SCAN relaxed the cells to zero pressure, though a cube keeps a shear stress of about 1 GPa, and aged them: it put a vacancy (neutral, and +2) or a proton at each O, or a hydride beside each metal atom, relaxed, undid that and relaxed again, and kept any form that was over 0.04 eV lower with no O–O or metal–metal bond. A wider search can still find lower ones. A sputtered or ALD film isn't made so, and its structure may differ.", "known_errors": "At 34 sites r²SCAN's search was repeated with twice the effort and another seed. Of their 50 lowest barriers, 37 stayed within 0.05 eV. The rest moved by a median of 24%, and three several-fold, mostly as the defect began in another form. At the full cutoff and with opposite finite differences, 12 hops' r²SCAN prefactors moved by 0.08 of a decade (root mean square; 20%), but the harmonic approximation itself wasn't tested. Converged again in cells eight times as large, in r²SCAN at the lower cutoff, 61 barriers moved by 0.10 eV (root mean square; 12% of their mean), and most where the defect rearranges the film widely. Nine more had saddles whose filled level lay over r²SCAN's conduction edge or within 0.3 eV of it, and at least four of those ionised. Even with their electrons kept at the defect, the nine fell by 25% on average (17% in HSE06 at those structures), and two by over 75%. At the same structures, 31 r²SCAN barriers differed in VASP by 0.05 eV (root mean square; 6%). Against the RPA at the same structures, 36 barriers of defects with H were on average 12% lower in r²SCAN, and 7 to 8% in HSE06 and DD-PBE0, while HISS's scattered by 12%. For 24 of bare vacancies, the root mean square difference was 5% in HSE06 and DD-PBE0, 10% in r²SCAN and 14% in HISS.", "lab_check": "We found no measured barrier or rate that is known to be this defect's, so these values are unchecked. Models of films' anneals and transistors' drift that were built on like calculations have missed their tests against measurements.", "cell": {"atoms": "In18 Zn54 O81", "side_Å": 12.27, "film's_density_g/cm³": 6.03}, "site": "cell 2, site 117, an O that was chosen beside its cell's widest void", "charges": [{"charge": "0", "start": {"hydrogen_is": "H₂", "hydrogen": [{"nearest_O_Å": 2.011, "its_metals": "Zn at 2.00 Å (3 O)", "other_H_Å": 0.76, "Bader_charge_e": 0.03}, {"nearest_O_Å": 2.127, "its_metals": "Zn at 1.93 Å (3 O), Zn at 2.22 Å (4 O)", "other_H_Å": 0.76, "Bader_charge_e": -0.04}]}, "search": "33 relaxations at neighbouring places, 27 NEBs and 32 saddles", "hops": [{"hop": "from H₂ to one H on metal and a hydroxyl", "saddles_on_the_way": 1, "H_moves_Å": [1.15, 0.62], "film's_change": {"furthest_move": "O by 0.71 Å", "move_over_0.5_Å": "1 O", "bonds_broken": "3 Zn–O"}, "saddle": {"its_unstable_mode_moves_most": "H", "hydrogen": [{"nearest_O_Å": 1.262, "next_O_Å": 2.58, "between_those_O_Å": 3.16, "nearest_O's_metals": "Zn at 2.03 Å (4 O), Zn at 2.06 Å (4 O), Zn at 2.15 Å (5 O), In at 2.42 Å (6 O)", "other_H_Å": 0.947, "Bader_charge_e": 0.39}, {"nearest_O_Å": 2.191, "its_metals": "Zn at 1.70 Å (3 O), Zn at 2.20 Å (4 O)", "other_H_Å": 0.947, "Bader_charge_e": -0.4}], "atoms_within_3.5_Å_of_the_moving_H_xyz": "H 0.00 0.00 0.00; H 0.31 -0.11 -0.89; O -0.58 0.39 1.05; Zn 1.19 -1.55 -1.12; Zn 0.73 1.93 0.90; Zn -2.25 0.08 -0.27; O 0.15 -2.57 0.22; Zn -0.22 1.74 -1.96; O 1.36 2.20 -0.94; In -0.72 -1.81 2.03; O -2.00 -1.23 -1.84; O -2.03 1.78 -1.29; O 2.94 -0.81 -0.86; O -2.55 -1.72 0.84; Zn -1.65 -2.73 -0.64; Zn -1.12 0.93 2.96; Zn 3.04 1.24 -0.72; O 2.58 1.49 1.62; O 0.17 0.51 -3.38", "imaginary_wavenumber_cm⁻¹": 542}, "end": {"hydrogen_is": "one H on metal and a hydroxyl", "hydrogen": [{"nearest_O_Å": 0.993, "next_O_Å": 2.69, "between_those_O_Å": 3.14, "nearest_O's_metals": "Zn at 2.01 Å (4 O), Zn at 2.03 Å (4 O), In at 2.38 Å (6 O)", "other_H_Å": 1.38, "Bader_charge_e": 0.55}, {"nearest_O_Å": 2.361, "its_metals": "Zn at 1.69 Å (3 O), Zn at 1.89 Å (4 O)", "other_H_Å": 1.38, "Bader_charge_e": -0.48}]}, "end_over_the_start_eV": {"r²SCAN": 0.05, "HSE06": -0.09, "DD-PBE0": -0.08, "HISS": -0.13, "HSE06, relaxed": -0.09}, "barrier_eV": {"r²SCAN": 0.26, "HSE06": 0.24, "DD-PBE0": 0.24, "HISS": 0.3, "HSE06, relaxed": 0.24}, "barrier's_range_across_methods": {"eV": 0.07, "percent_of_their_mean": 25}, "zero-point_change_eV": -0.07, "rates": {"100 °C": {"prefactor_THz": 88.0, "log10_of_the_rate_per_second": {"r²SCAN": 10.4, "HSE06": 10.8, "DD-PBE0": 10.7, "HISS": 9.9, "HSE06, relaxed": 10.7}, "range_in_decades": 0.9, "H's_rate_over_D's": 2.5}, "250 °C": {"prefactor_THz": 43.0, "log10_of_the_rate_per_second": {"r²SCAN": 11.1, "HSE06": 11.4, "DD-PBE0": 11.3, "HISS": 10.7, "HSE06, relaxed": 11.3}, "range_in_decades": 0.6, "H's_rate_over_D's": 2.1}, "400 °C": {"prefactor_THz": 28.0, "log10_of_the_rate_per_second": {"r²SCAN": 11.5, "HSE06": 11.7, "DD-PBE0": 11.6, "HISS": 11.2, "HSE06, relaxed": 11.7}, "range_in_decades": 0.5, "H's_rate_over_D's": 1.9}}}, {"hop": "H₂ moves to another place", "saddles_on_the_way": 3, "H_moves_Å": [1.8, 2.6], "film's_change": {"furthest_move": "Zn by 1.29 Å", "move_over_0.5_Å": "3 Zn and 1 O", "bonds_broken": "1 In–O and 5 Zn–O", "bonds_made": "4 Zn–O"}, "saddle": {"its_unstable_mode_moves_most": "H", "hydrogen": [{"nearest_O_Å": 1.81, "its_metals": "Zn at 2.15 Å (3 O), Zn at 2.22 Å (4 O)", "other_H_Å": 0.757, "Bader_charge_e": 0.05}, {"nearest_O_Å": 1.969, "its_metals": "Zn at 1.95 Å (3 O)", "other_H_Å": 0.757, "Bader_charge_e": -0.08}], "atoms_within_3.5_Å_of_the_moving_H_xyz": "H 0.00 0.00 0.00; H -0.74 -0.01 0.16; Zn -0.05 -1.56 -1.16; O 1.62 -0.63 -0.93; Zn 1.71 1.46 -0.68; Zn -0.72 2.09 0.91; O -2.14 0.68 1.08; O -0.01 2.36 -0.91; O 1.12 1.63 1.71; O -1.23 -2.36 0.17; Zn -1.66 2.00 -1.86; Zn 1.29 -2.30 1.90; O -0.16 -1.52 2.91; In -2.12 -1.57 1.97; In 0.87 0.30 3.22; Zn 3.27 -0.91 0.20; O -1.19 0.70 -3.19", "imaginary_wavenumber_cm⁻¹": 277}, "end": {"hydrogen_is": "H₂", "hydrogen": [{"nearest_O_Å": 2.03, "other_H_Å": 0.748, "Bader_charge_e": -0.02}, {"nearest_O_Å": 1.998, "other_H_Å": 0.748, "Bader_charge_e": -0.01}]}, "end_over_the_start_eV": {"r²SCAN": 0.14, "HSE06": 0.05, "DD-PBE0": 0.05, "HISS": 0.04, "HSE06, relaxed": 0.04}, "barrier_eV": {"r²SCAN": 0.35, "HSE06": 0.3, "DD-PBE0": 0.31, "HISS": 0.28, "HSE06, relaxed": 0.3}, "barrier's_range_across_methods": {"eV": 0.07, "percent_of_their_mean": 24}, "zero-point_change_eV": 0.0, "other_saddles_that_slow_it": [{"over_r²SCAN's_highest_eV": {"r²SCAN": -0.11, "HSE06": -0.14, "DD-PBE0": -0.14, "HISS": -0.17}, "imaginary_wavenumber_cm⁻¹": 99, "zero-point_change_eV": 0.01, "prefactor_THz": {"100 °C": 2.7, "250 °C": 3.0, "400 °C": 3.1}}], "rates": {"100 °C": {"prefactor_THz": 7.4, "log10_of_the_rate_per_second": {"r²SCAN": 8.1, "HSE06": 8.7, "DD-PBE0": 8.7, "HISS": 9.1, "HSE06, relaxed": 8.8}, "range_in_decades": 1.0, "H's_rate_over_D's": 1.4}, "250 °C": {"prefactor_THz": 8.1, "log10_of_the_rate_per_second": {"r²SCAN": 9.4, "HSE06": 9.9, "DD-PBE0": 9.9, "HISS": 10.2, "HSE06, relaxed": 10.0}, "range_in_decades": 0.8, "H's_rate_over_D's": 1.3}, "400 °C": {"prefactor_THz": 8.4, "log10_of_the_rate_per_second": {"r²SCAN": 10.1, "HSE06": 10.5, "DD-PBE0": 10.5, "HISS": 10.8, "HSE06, relaxed": 10.6}, "range_in_decades": 0.6, "H's_rate_over_D's": 1.3}}, "notes": ["Its rates, and H's over D's (in r²SCAN), count the other saddle given too, while the barrier and the prefactor beside them are those of r²SCAN's highest alone. A height over it is from single points at both saddles, as the search left them, with spin tested only at a narrow gap. Relaxed HSE06 takes HSE06's."]}, {"hop": "from H₂ to one H on metal and a hydroxyl", "saddles_on_the_way": 2, "H_moves_Å": [0.57, 1.8], "film's_change": {"furthest_move": "Zn by 1.21 Å", "move_over_0.5_Å": "2 Zn", "bonds_broken": "3 Zn–O", "bonds_made": "2 Zn–O"}, "saddle": {"its_unstable_mode_moves_most": "H", "hydrogen": [{"nearest_O_Å": 2.227, "its_metals": "Zn at 1.73 Å (3 O), Zn at 2.12 Å (4 O)", "other_H_Å": 0.973, "Bader_charge_e": -0.39}, {"nearest_O_Å": 1.254, "next_O_Å": 2.49, "between_those_O_Å": 3.03, "nearest_O's_metals": "Zn at 2.01 Å (4 O), Zn at 2.05 Å (4 O), In at 2.18 Å (5 O), Zn at 2.34 Å (5 O)", "other_H_Å": 0.973, "Bader_charge_e": 0.38}], "atoms_within_3.5_Å_of_the_moving_H_xyz": "H 0.00 0.00 0.00; H 0.79 0.44 0.36; O -1.04 -0.54 -0.45; Zn 1.94 -0.84 0.29; Zn -1.49 0.86 1.37; Zn -0.86 -2.11 0.79; Zn 0.50 2.35 -0.49; In -0.06 -0.63 -2.40; O 0.94 1.19 -1.97; O 1.49 -1.69 -1.41; O 0.96 -1.89 1.63; O 0.10 1.08 2.55; O -1.30 2.46 0.18; O -1.78 -1.08 2.19; Zn -3.08 -0.58 -0.52", "imaginary_wavenumber_cm⁻¹": 665}, "end": {"hydrogen_is": "one H on metal and a hydroxyl", "hydrogen": [{"nearest_O_Å": 2.383, "its_metals": "Zn at 1.67 Å (3 O), Zn at 1.81 Å (4 O)", "other_H_Å": 1.465, "Bader_charge_e": -0.46}, {"nearest_O_Å": 0.991, "next_O_Å": 2.58, "between_those_O_Å": 3.08, "nearest_O's_metals": "Zn at 2.04 Å (4 O), Zn at 2.05 Å (4 O), In at 2.25 Å (6 O)", "other_H_Å": 1.465, "Bader_charge_e": 0.54}]}, "end_over_the_start_eV": {"r²SCAN": 0.3, "HSE06": 0.22, "DD-PBE0": 0.22, "HISS": 0.27, "HSE06, relaxed": 0.21}, "barrier_eV": {"r²SCAN": 0.52, "HSE06": 0.5, "DD-PBE0": 0.51, "HISS": 0.58, "HSE06, relaxed": 0.5}, "barrier's_range_across_methods": {"eV": 0.08, "percent_of_their_mean": 16}, "zero-point_change_eV": -0.05, "rates": {"100 °C": {"prefactor_THz": 29.0, "log10_of_the_rate_per_second": {"r²SCAN": 6.4, "HSE06": 6.7, "DD-PBE0": 6.6, "HISS": 5.6, "HSE06, relaxed": 6.7}, "range_in_decades": 1.1, "H's_rate_over_D's": 2.6}, "250 °C": {"prefactor_THz": 15.0, "log10_of_the_rate_per_second": {"r²SCAN": 8.1, "HSE06": 8.3, "DD-PBE0": 8.3, "HISS": 7.6, "HSE06, relaxed": 8.4}, "range_in_decades": 0.8, "H's_rate_over_D's": 2.2}, "400 °C": {"prefactor_THz": 9.7, "log10_of_the_rate_per_second": {"r²SCAN": 9.1, "HSE06": 9.2, "DD-PBE0": 9.2, "HISS": 8.6, "HSE06, relaxed": 9.2}, "range_in_decades": 0.6, "H's_rate_over_D's": 2.0}}}]}], "note_on_the_runs": "A run of rough relaxations has up to four, with the time of all and the steps of the longest.", "run_times": ["rough r²SCAN relaxations of a search, in our DFT code, 9 runs (155 atoms): 114 to 505 s each on 8 vCPUs (AMD EPYC, Intel Xeon).", "rough r²SCAN bands, with their saddles and descents, in our DFT code, 27 runs (155 atoms): 153 to 2,375 s each on 8 vCPUs (AMD EPYC).", "r²SCAN saddle search and single point, in our DFT code, 3 runs (155 atoms): 208 to 316 s each on 8 vCPUs (AMD EPYC).", "single points in HSE06, DD-PBE0, HISS, with the search for lower states, in our DFT code, 6 runs (155 atoms): 32 to 38 s each on one H200.", "HSE06 saddle search and single point, in our DFT code, 3 runs (155 atoms): 20 to 42 s each on one H200.", "r²SCAN relaxation and single point, in our DFT code, 3 runs (155 atoms): 199 to 270 s each on 8 vCPUs (AMD EPYC).", "HSE06 relaxation and single point, in our DFT code, 3 runs (155 atoms): 18 to 21 s each on one H200.", "the whole cell's rough r²SCAN force constants, by finite differences, in our DFT code, 4 runs (155 atoms): 135 to 143 s each on one H200.", "the whole cell's rough r²SCAN force constants, by finite differences, in our DFT code (155 atoms): 171 s on one H100.", "single points in r²SCAN, HSE06, DD-PBE0, HISS, with the search for lower states, in our DFT code, 2 runs (155 atoms): 37 to 70 s each on one H100."]}